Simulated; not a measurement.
{"material": "R-3m MgCN₂(01-12) on P-3m1 La₂O₂Se(01-11)", "family": "junctions of semiconductors and insulators", "design": {"substrate": "La2O2Se", "film": "MgCN2", "fit": 1}, "method": "One abrupt interface between two stoichiometric slabs in vacuum, at 0 K, with the film strained to the substrate. Indices are on the axes of each space group's standard setting. Each crystal was relaxed beforehand in r²SCAN+rVV10 in VASP. The learned potential PET-MAD ranked its faces and endings, and with D3 chose the arrangement, and but for magnetic metals and some other magnets set the film's thinning and inner displacements and each slab's far face, which DFT holds as they are. r²SCAN+rVV10 in our DFT code (PAW, 480 eV, dipole correction) relaxed up to 6 Å on each side of the interface, and the same atoms of each slab alone, for up to three pairs of endings. The values are those of the pair with the highest work of separation less the cost of its two cuts, which is the potential's less what the bare slabs gain in DFT. Band edges are those of the unstrained bulk crystals in HSE06, plus any spin–orbit shift from r²SCAN in VASP, lined up by the atoms' potentials in each slab's middle, and followed to the interface along any field there.", "check_against_measurements": {"summary": "The valence offsets were compared with published measurements on 103 pairs, whatever face was measured, and the conduction offsets on 40, many of them derived from measured gaps. They were 0.91 and 0.93 eV off (root mean square). Half of the valence offsets were within 0.38 eV, but 19 missed by over 1 eV, and the worst by 3.9 eV. Sorted afterwards, those with a face that is said to be made neutral by a partly filled plane, or with a warning of a field, did no better than predicting no change, and those with a gap of over 6 eV were about 1.2 eV off. The work and the dipole are unchecked. About a fifth of the library was added after this comparison: most of its magnets, ordered alloys and semimetals, every crystal of over 24 atoms, and those with Pr, Nd or a noble gas.", "properties": {"valence offset": {"bar": "missed, with a mean error in a change of 0.92 eV, against a bar of 0.35 and 1.76 for predicting no change", "least_change_taken_as_resolved": "0.95 eV"}, "conduction offset": {"bar": "missed, with a mean error in a change of 0.70 eV, against a bar of 0.35 and 1.42 for predicting no change", "least_change_taken_as_resolved": "0.95 eV"}}}, "known_limit": "Our DFT code often warns that a k-mesh, which is shifted off Γ, lacks the crystal's symmetry. For 107 bulk crystals with that warning, the HSE06 gaps were within 0.1 eV of VASP's. Its effect on the slabs is untested.", "warnings": ["Nothing tests how far the two crystals would react in time, or whether this interface could be grown. Other faces, endings or oxygen contents can give very different values."], "substrate": {"formula": "La2O2Se", "space_group": "P-3m1", "lattice_lengths_A": [4.074, 4.074, 7.153], "face": "(01-11)", "cells_in_the_ending": 1, "outer_planes_before_relaxing": "O, La₂Se at 0.9 Å, O at 1.8 Å", "on_the_relaxed_bare_face": "each element's outermost atom lies at a depth of 0.0 Å for O, 0.5 Å for Se and 0.5 Å for La", "hse06_gap_eV": 3.26, "r2scan_rvv10_gap_without_spin_orbit_coupling_eV": 2.71, "spin_orbit_coupling_included": true, "bare_ionisation_energy_eV": 5.08, "bare_electron_affinity_eV": 1.82}, "film": {"formula": "MgCN2", "space_group": "R-3m", "lattice_lengths_A": [3.243, 3.243, 14.116], "face": "(01-12)", "cells_in_the_ending": 1, "outer_planes_before_relaxing": "N, MgC at 0.5 Å, N at 0.9 Å, N at 2.6 Å", "on_the_relaxed_bare_face": "each element's outermost atom lies at a depth of 0.0 Å for N, 0.4 Å for C and 0.5 Å for Mg", "note": "The lattice lengths are the unstrained crystal's, and the bare levels the strained film's.", "hse06_gap_eV": 5.03, "r2scan_rvv10_gap_without_spin_orbit_coupling_eV": 4.21, "spin_orbit_coupling_included": false, "bare_ionisation_energy_eV": 6.23, "bare_electron_affinity_eV": 1.21}, "fit": "4 cells of MgCN₂(01-12) on 2 of La₂O₂Se(01-11), with [4-3-11] along [2-1-10], in 65.0 Å² and 172 atoms; the film is strained by +0.1% and −1.1% in the plane and +1.6% along its normal", "values": {"valence_offset_eV": -0.95, "conduction_offset_eV": 0.81, "work_of_separation_J_per_m2": 0.62, "shortest_distance_across_A": 2.05, "interface_dipole_eV": 0.2, "alignment": "straddling (type I), with the lower conduction edge in La₂O₂Se and the higher valence edge in La₂O₂Se"}, "standard_errors": {}, "definitions": {"valence_offset_eV": "The film's valence edge less the substrate's.", "conduction_offset_eV": "The film's conduction edge less the substrate's.", "work_of_separation_J_per_m2": "The energy to part the interface into two relaxed slabs, with the film still strained.", "shortest_distance_across_A": "The shortest distance between an atom of the substrate and one of the film.", "interface_dipole_eV": "How far joining raises the film's levels against the substrate's, from where a common vacuum level puts them."}, "search": ["the learned potential PET-MAD, with D3's dispersion, relaxed 32 placings, and has a work of separation of 0.65 J/m² for this one", "La₂O₂Se ends, before relaxing and in one cell of its face, in O, La₂Se at 0.9 Å, O at 1.8 Å", "MgCN₂ ends, before relaxing and in one cell of its face, in N, MgC at 0.5 Å, N at 0.9 Å, N at 2.6 Å"], "other_endings": [], "bonding": "shortest distance across 2.05 Å (Mg–O, the film's atom first); contacts within 1.17 times their covalent radii and 0.7 Å of both atoms' shortest: Mg–O 1.5 per nm² at 2.05 Å, N–La 4.6 per nm² at 2.76–3.12 Å, C–La 1.5 per nm² at 3.21 Å, Mg–La 1.5 per nm² at 3.49 Å", "structure": {"cell_A": [[-8.148, 0.0, 0.0], [2.037, -7.975, 0.0], [0.0, 0.0, 50.4]], "symbols": "O La Se La O O La Se La O O La Se La O O La Se La O O La Se La O O La Se La O O La Se La O O La Se La O O La Se La O O La Se La O O La Se La O O La Se La O N Mg C N N Mg C N N Mg C N N Mg C N N Mg C N N Mg C N N Mg C N N Mg C N N Mg C N N Mg C N N Mg C N N Mg C N N Mg C N N Mg C N N Mg C N N Mg C N N Mg C N N Mg C N N Mg C N N Mg C N N Mg C N N Mg C N N Mg C N N Mg C N N Mg C N N Mg C N N Mg C N N Mg C N", "substrate_atoms": 60, "positions_from_the_learned_potential_A": [[-6.11, -4.68, 7.26], [-0.01, -5.74, 7.79], [-0.0, -0.22, 7.75], [-6.11, -2.57, 8.17], [-0.0, -3.59, 8.94], [-0.0, -6.26, 10.13], [-6.11, -7.34, 10.88], [-6.11, -1.72, 11.08], [-0.0, -4.11, 11.24], [-6.11, -5.19, 11.97], [-6.11, -7.81, 13.29], [-6.11, -0.92, 14.07], [0.0, -3.29, 14.21], [-6.11, -5.66, 14.36], [0.0, -6.75, 15.13], [-6.11, -1.4, 16.46], [0.0, -2.49, 17.23], [-6.11, -4.85, 17.38], [-0.0, -7.22, 17.52], [0.0, -0.33, 18.3], [0.0, -2.93, 19.6], [-6.09, -4.01, 20.36], [0.01, -6.37, 20.49], [0.01, -0.79, 20.71], [-6.11, -1.88, 21.44], [-5.99, -4.53, 22.68], [0.01, -5.54, 23.34], [-2.05, -7.92, 23.6], [-6.07, -2.43, 23.82], [-0.01, -3.4, 24.01], [-2.04, -4.68, 7.26], [-4.08, -5.74, 7.79], [-4.08, -0.22, 7.75], [-2.04, -2.57, 8.17], [-4.07, -3.59, 8.94], [-4.08, -6.26, 10.13], [-2.04, -7.34, 10.88], [-2.04, -1.72, 11.08], [-4.07, -4.11, 11.24], [-2.04, -5.19, 11.97], [-2.04, -7.81, 13.29], [-2.04, -0.92, 14.07], [-4.07, -3.29, 14.21], [-2.04, -5.66, 14.36], [-4.07, -6.75, 15.13], [-2.04, -1.4, 16.46], [-4.07, -2.49, 17.23], [-2.04, -4.85, 17.38], [-4.07, -7.22, 17.52], [-4.07, -0.33, 18.3], [-4.07, -2.93, 19.6], [-2.06, -4.0, 20.37], [-4.08, -6.41, 20.51], [-4.08, -0.77, 20.7], [-2.02, -1.85, 21.45], [-2.13, -4.52, 22.67], [-4.04, -5.58, 23.58], [-6.13, -7.85, 23.92], [-2.01, -2.33, 23.83], [-4.01, -3.39, 24.61], [-4.06, -0.71, 43.14], [-3.58, -2.72, 42.66], [-1.33, -7.77, 42.77], [-0.63, -6.83, 42.37], [-3.42, -2.51, 40.54], [-5.54, -2.6, 40.14], [-3.25, -7.59, 40.08], [-2.57, -6.69, 39.62], [-5.28, -2.22, 38.01], [-2.28, -6.38, 37.47], [-4.58, -1.39, 37.47], [-3.87, -0.56, 36.93], [-1.58, -0.05, 35.36], [-3.67, -0.21, 34.82], [-3.93, -3.2, 34.82], [-5.77, -0.38, 34.28], [-1.44, -7.84, 32.71], [-5.57, -0.03, 32.17], [-0.74, -7.01, 32.17], [-5.12, -2.19, 31.63], [-2.74, -1.73, 29.95], [-4.87, -1.86, 29.5], [-2.58, -6.82, 29.56], [-1.9, -5.91, 29.1], [-4.75, -1.57, 27.21], [-1.74, -5.73, 27.03], [-3.98, -0.64, 26.93], [-1.19, -7.71, 26.67], [-4.57, -6.69, 43.14], [-6.12, -0.72, 42.66], [-3.88, -5.77, 42.77], [-3.18, -4.83, 42.37], [-5.96, -0.52, 40.54], [0.06, -0.61, 40.14], [-5.8, -5.6, 40.08], [-5.12, -4.7, 39.62], [-7.83, -0.23, 38.01], [-4.83, -4.38, 37.47], [-5.09, -7.37, 37.47], [-4.38, -6.54, 36.93], [-2.09, -6.03, 35.36], [-4.18, -6.2, 34.82], [-6.48, -1.21, 34.82], [-6.28, -6.36, 34.28], [-3.99, -5.85, 32.71], [-6.08, -6.02, 32.17], [-3.28, -5.02, 32.17], [-7.67, -0.2, 31.63], [-3.25, -7.72, 30.01], [-5.39, -7.78, 29.56], [-5.14, -4.81, 29.47], [-4.46, -3.93, 28.94], [-5.15, -7.52, 27.37], [-4.25, -3.63, 26.67], [-4.47, -6.67, 26.83], [-3.79, -5.8, 26.28], [-1.51, -2.71, 43.14], [-1.03, -4.71, 42.66], [-0.82, -1.78, 42.77], [-0.12, -0.84, 42.37], [-0.87, -4.5, 40.54], [-2.99, -4.6, 40.14], [-2.74, -1.61, 40.08], [-2.06, -0.71, 39.62], [-2.74, -4.22, 38.01], [-1.77, -0.39, 37.47], [-2.03, -3.38, 37.47], [-1.32, -2.55, 36.93], [-7.18, -2.04, 35.36], [-1.13, -2.21, 34.82], [-1.38, -5.2, 34.82], [-3.22, -2.37, 34.28], [-0.94, -1.86, 32.71], [-3.03, -2.03, 32.17], [-0.23, -1.03, 32.17], [-2.58, -4.19, 31.63], [-0.23, -3.74, 29.98], [-2.37, -3.84, 29.51], [-2.06, -0.81, 29.52], [0.65, -7.87, 29.08], [-2.14, -3.65, 27.23], [0.88, -7.64, 26.93], [-1.44, -2.69, 26.94], [-0.78, -1.73, 26.61], [1.03, -4.7, 43.14], [1.51, -6.71, 42.66], [-6.42, -3.78, 42.77], [-5.72, -2.84, 42.37], [-6.47, -6.5, 40.54], [-0.45, -6.59, 40.14], [-0.2, -3.6, 40.08], [0.49, -2.7, 39.62], [-0.19, -6.21, 38.01], [-7.38, -2.39, 37.47], [0.52, -5.38, 37.47], [-6.92, -4.55, 36.93], [-4.64, -4.04, 35.36], [-6.73, -4.2, 34.82], [1.16, -7.19, 34.82], [-0.68, -4.37, 34.28], [-6.54, -3.86, 32.71], [-0.48, -4.02, 32.17], [-5.83, -3.03, 32.17], [-0.03, -6.18, 31.63], [-5.81, -5.68, 29.99], [0.22, -5.82, 29.55], [0.46, -2.83, 29.57], [-7.0, -1.92, 29.15], [0.42, -5.53, 27.07], [-6.86, -1.65, 27.11], [1.09, -4.56, 26.72], [-6.39, -3.6, 26.37]], "relaxed_positions_A": [[-6.11, -4.68, 7.26], [-0.01, -5.74, 7.79], [-0.0, -0.22, 7.75], [-6.11, -2.57, 8.17], [-0.0, -3.59, 8.94], [-0.0, -6.26, 10.13], [-6.11, -7.34, 10.88], [-6.11, -1.72, 11.08], [-0.0, -4.11, 11.24], [-6.11, -5.19, 11.97], [-6.11, -7.81, 13.29], [-6.11, -0.92, 14.07], [0.0, -3.29, 14.21], [-6.11, -5.66, 14.36], [0.0, -6.75, 15.13], [-6.11, -1.4, 16.46], [0.0, -2.49, 17.23], [-6.11, -4.85, 17.38], [0.0, -7.22, 17.52], [0.0, -0.33, 18.3], [0.0, -2.95, 19.62], [-6.09, -4.04, 20.37], [0.01, -6.4, 20.52], [0.01, -0.82, 20.71], [-6.12, -1.9, 21.47], [-6.01, -4.56, 22.72], [0.01, -5.57, 23.38], [-2.05, -7.95, 23.66], [-6.08, -2.45, 23.82], [-0.01, -3.43, 24.08], [-2.04, -4.68, 7.26], [-4.08, -5.74, 7.79], [-4.08, -0.22, 7.75], [-2.04, -2.57, 8.17], [-4.07, -3.59, 8.94], [-4.08, -6.26, 10.13], [-2.04, -7.34, 10.88], [-2.04, -1.72, 11.08], [-4.07, -4.11, 11.24], [-2.04, -5.19, 11.97], [-2.04, -7.81, 13.29], [-2.04, -0.92, 14.07], [-4.07, -3.29, 14.21], [-2.04, -5.66, 14.36], [-4.07, -6.75, 15.13], [-2.04, -1.4, 16.46], [-4.07, -2.49, 17.23], [-2.04, -4.85, 17.38], [-4.07, -7.22, 17.52], [-4.07, -0.33, 18.3], [-4.07, -2.95, 19.62], [-2.06, -4.03, 20.39], [-4.09, -6.43, 20.54], [-4.08, -0.79, 20.7], [-2.03, -1.87, 21.47], [-2.12, -4.55, 22.71], [-4.04, -5.61, 23.58], [-6.14, -7.88, 24.01], [-2.02, -2.36, 23.85], [-4.02, -3.43, 24.65], [-4.06, -0.75, 43.17], [-3.58, -2.76, 42.69], [-1.33, -7.8, 42.81], [-0.63, -6.87, 42.4], [-3.42, -2.55, 40.57], [-5.54, -2.64, 40.17], [-3.25, -7.63, 40.11], [-2.57, -6.73, 39.65], [-5.29, -2.26, 38.04], [-2.29, -6.41, 37.5], [-4.58, -1.43, 37.5], [-3.87, -0.6, 36.96], [-1.58, -0.09, 35.39], [-3.68, -0.25, 34.85], [-3.93, -3.24, 34.85], [-5.77, -0.42, 34.31], [-1.45, -7.88, 32.74], [-5.58, -0.07, 32.2], [-0.74, -7.05, 32.2], [-5.12, -2.23, 31.66], [-2.74, -1.77, 30.0], [-4.86, -1.9, 29.51], [-2.58, -6.86, 29.6], [-1.91, -5.95, 29.14], [-4.76, -1.63, 27.28], [-1.75, -5.79, 27.06], [-3.99, -0.7, 27.01], [-1.19, -7.78, 26.75], [-4.57, -6.73, 43.17], [-6.13, -0.76, 42.69], [-3.88, -5.81, 42.81], [-3.18, -4.87, 42.4], [-5.97, -0.56, 40.57], [0.06, -0.65, 40.17], [-5.8, -5.64, 40.11], [-5.12, -4.74, 39.65], [-7.83, -0.27, 38.04], [-4.83, -4.42, 37.5], [-5.09, -7.41, 37.5], [-4.38, -6.58, 36.96], [-2.09, -6.07, 35.39], [-4.18, -6.23, 34.85], [-6.48, -1.25, 34.85], [-6.28, -6.4, 34.31], [-3.99, -5.89, 32.74], [-6.08, -6.06, 32.2], [-3.29, -5.06, 32.2], [-7.67, -0.24, 31.66], [-3.25, -7.77, 30.06], [-5.38, -7.82, 29.57], [-5.14, -4.85, 29.52], [-4.46, -3.98, 28.99], [-5.14, -7.58, 27.42], [-4.25, -3.69, 26.67], [-4.46, -6.72, 26.87], [-3.79, -5.85, 26.32], [-1.51, -2.75, 43.17], [-1.03, -4.75, 42.69], [-0.82, -1.82, 42.81], [-0.12, -0.88, 42.4], [-0.87, -4.54, 40.57], [-3.0, -4.63, 40.17], [-2.74, -1.65, 40.11], [-2.06, -0.75, 39.65], [-2.74, -4.26, 38.04], [-1.78, -0.43, 37.5], [-2.03, -3.42, 37.5], [-1.32, -2.59, 36.96], [-7.19, -2.08, 35.39], [-1.13, -2.25, 34.85], [-1.39, -5.24, 34.85], [-3.22, -2.41, 34.31], [-0.94, -1.9, 32.74], [-3.03, -2.07, 32.2], [-0.23, -1.07, 32.2], [-2.58, -4.23, 31.66], [-0.23, -3.79, 30.03], [-2.37, -3.88, 29.52], [-2.06, -0.86, 29.56], [0.66, -7.92, 29.12], [-2.14, -3.71, 27.28], [0.88, -7.7, 26.92], [-1.45, -2.74, 26.98], [-0.78, -1.78, 26.66], [1.03, -4.74, 43.17], [1.51, -6.75, 42.69], [-6.42, -3.82, 42.81], [-5.73, -2.88, 42.4], [-6.48, -6.54, 40.57], [-0.45, -6.63, 40.17], [-0.2, -3.64, 40.11], [0.48, -2.74, 39.65], [-0.19, -6.25, 38.04], [-7.38, -2.43, 37.5], [0.51, -5.42, 37.5], [-6.93, -4.59, 36.96], [-4.64, -4.08, 35.39], [-6.73, -4.24, 34.85], [1.16, -7.23, 34.85], [-0.68, -4.41, 34.31], [-6.54, -3.9, 32.74], [-0.48, -4.06, 32.2], [-5.83, -3.06, 32.2], [-0.03, -6.22, 31.66], [-5.81, -5.73, 30.04], [0.22, -5.86, 29.54], [0.46, -2.88, 29.61], [-7.0, -1.96, 29.19], [0.41, -5.59, 27.16], [-6.87, -1.71, 27.14], [1.08, -4.62, 26.79], [-6.4, -3.68, 26.42]], "largest_force_eV_per_A": 0.068}, "run_times": ["structure search with the learned potential PET-MAD and D3 (172 atoms): 567 s on 16 vCPUs (AMD EPYC).", "r²SCAN+rVV10 potentials and edges of a bulk crystal in our DFT code, 2 runs (4 to 5 atoms): 4 to 5 s each on 16 vCPUs (AMD EPYC).", "HSE06 band edges of a bulk crystal in our DFT code, 2 runs (4 to 5 atoms): 6 to 7 s each on 16 vCPUs (AMD EPYC).", "r²SCAN+rVV10 relaxation of a slab in our DFT code, 3 runs (60 to 172 atoms): 65 to 647 s each on 16 vCPUs (Intel Xeon).", "r²SCAN+rVV10 single point of a slab in our DFT code, 3 runs (60 to 172 atoms): 42 to 403 s each on 16 vCPUs (AMD EPYC, Intel Xeon)."]}